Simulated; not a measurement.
{"material": "amorphous Si₈₅Al₁₅ oxide", "family": "silicate, aluminate and oxynitride glasses", "design": {"Al": 15, "Mg": 0, "Sr": 0, "La": 0, "Y": 0, "Sc": 0, "Ta": 0, "Ti": 0, "nitrogen": 0}, "nominal_atomic_percent": {"Si": 29.06, "Al": 5.13, "O": 65.81}, "method": "One small cell of this glass, which a learned potential quenched from the melt. r²SCAN in the DFT code relaxed the atoms without spin, in a cell whose volume the potential had set, and HSE06 was run on the result. A gap lies between a cell's highest filled and lowest empty levels at Γ, so tail and defect states count. The formation energy is from the elements' crystals and O₂ and N₂ molecules, with no correction. The quench is many orders of magnitude faster than any real melt's, and the glass has no hydrogen or pores, so a deposited film may be denser or lighter. This composition may crystallise or unmix when it is really melted.", "check_against_measurements": "None of these values has been checked against measurements.", "atoms_in_the_cell": {"Al": 4, "O": 52, "Si": 23}, "shows_crystalline_order": false, "formation_energy_ev_per_atom": -2.93, "r2scan_gap_ev": 5.117, "hse06_gap_ev": 6.216, "relaxation": {"converged": true, "steps": 6, "energy_change_ev": -0.078, "largest_force_left_ev_per_angstrom": 0.008}, "structure_from_the_learned_potential": {"cubic_cell_side_angstrom": 10.547, "positions_angstrom": {"Al": [[1.94, 10.006, 4.835], [2.269, 2.407, 3.981], [2.339, 5.566, 3.103], [3.462, 3.689, 9.466]], "O": [[8.211, 8.754, 8.964], [9.489, 0.398, 9.776], [9.559, 2.103, 6.226], [9.932, 9.905, 2.104], [8.677, 4.584, 6.788], [2.07, 5.592, 1.353], [2.992, 5.508, 6.179], [0.288, 8.811, 9.046], [6.248, 4.77, 1.198], [1.053, 8.549, 4.744], [5.307, 1.956, 1.112], [9.797, 6.873, 5.878], [9.849, 1.986, 2.776], [1.207, 0.385, 6.143], [1.91, 3.718, 2.862], [8.514, 4.286, 2.523], [9.618, 0.118, 4.61], [9.066, 2.728, 8.699], [0.081, 3.771, 0.971], [1.081, 6.001, 4.165], [9.44, 10.231, 7.227], [3.985, 9.626, 1.868], [3.946, 6.076, 3.406], [1.924, 3.192, 5.492], [9.748, 7.537, 3.198], [9.27, 6.413, 8.581], [7.017, 2.622, 7.123], [3.62, 9.824, 4.497], [3.88, 2.105, 3.474], [6.318, 3.065, 3.212], [0.613, 5.025, 7.154], [0.837, 8.026, 1.036], [6.912, 6.649, 9.914], [6.567, 5.763, 3.539], [8.451, 2.431, 0.689], [2.623, 3.723, 8.018], [5.759, 0.37, 3.227], [4.504, 7.942, 10.434], [6.768, 4.208, 9.227], [7.002, 1.216, 9.602], [2.587, 3.188, 0.275], [5.172, 4.518, 7.169], [4.908, 2.575, 9.057], [1.388, 0.758, 3.552], [5.537, 8.246, 3.499], [5.309, 6.679, 5.591], [4.458, 5.327, 9.908], [8.928, 7.653, 0.641], [2.447, 9.553, 10.268], [2.224, 7.034, 9.508], [4.77, 0.01, 10.01], [4.376, 6.934, 7.955]], "Si": [[1.985, 4.29, 6.663], [8.388, 7.303, 9.665], [1.651, 4.046, 1.246], [5.526, 1.398, 10.179], [3.827, 6.865, 9.456], [9.511, 9.696, 8.733], [5.999, 3.459, 8.024], [10.301, 0.511, 3.196], [8.635, 3.015, 7.16], [5.303, 6.702, 3.962], [9.74, 5.79, 7.109], [4.449, 5.914, 6.69], [10.158, 0.585, 6.09], [3.951, 9.436, 0.286], [6.907, 4.472, 2.657], [0.154, 7.245, 4.53], [4.716, 9.646, 3.337], [9.953, 8.274, 1.772], [8.541, 1.701, 9.822], [1.402, 8.331, 10.105], [5.288, 1.878, 2.773], [6.165, 5.285, 10.255], [9.382, 3.149, 1.773]]}}, "structure_relaxed_by_dft": {"cubic_cell_side_angstrom": 10.547, "positions_angstrom": {"Al": [[1.942, 9.995, 4.842], [2.245, 2.396, 3.981], [2.345, 5.583, 3.118], [3.45, 3.689, 9.462]], "O": [[8.206, 8.75, 8.932], [9.447, 0.374, 9.825], [9.603, 2.128, 6.24], [9.926, 9.895, 2.131], [8.671, 4.587, 6.805], [2.057, 5.602, 1.369], [3.007, 5.464, 6.104], [0.268, 8.808, 9.08], [6.272, 4.761, 1.187], [1.016, 8.566, 4.701], [5.292, 1.959, 1.12], [9.778, 6.887, 5.875], [9.844, 1.979, 2.796], [1.217, 0.367, 6.163], [1.912, 3.728, 2.877], [8.52, 4.279, 2.528], [9.605, 0.126, 4.642], [9.075, 2.708, 8.708], [0.097, 3.756, 0.984], [1.067, 6.003, 4.167], [9.451, 10.274, 7.26], [4.026, 9.597, 1.853], [3.961, 6.097, 3.372], [1.904, 3.153, 5.513], [9.725, 7.499, 3.179], [9.288, 6.409, 8.58], [7.032, 2.612, 7.119], [3.618, 9.807, 4.477], [3.863, 2.093, 3.473], [6.296, 3.073, 3.213], [0.612, 5.039, 7.115], [0.844, 8.044, 1.063], [6.943, 6.644, 9.914], [6.588, 5.77, 3.528], [8.443, 2.429, 0.705], [2.606, 3.786, 8.032], [5.764, 0.373, 3.221], [4.521, 7.968, 10.371], [6.775, 4.205, 9.218], [6.988, 1.25, 9.592], [2.606, 3.204, 0.293], [5.169, 4.496, 7.167], [4.889, 2.581, 9.052], [1.373, 0.752, 3.575], [5.56, 8.25, 3.511], [5.326, 6.643, 5.576], [4.471, 5.346, 9.912], [8.948, 7.668, 0.617], [2.452, 9.554, 10.27], [2.22, 7.049, 9.511], [4.765, 0.024, 9.992], [4.32, 6.908, 7.912]], "Si": [[1.977, 4.295, 6.637], [8.41, 7.316, 9.648], [1.663, 4.055, 1.272], [5.514, 1.412, 10.184], [3.82, 6.871, 9.429], [9.503, 9.705, 8.749], [6.007, 3.449, 8.017], [10.29, 0.494, 3.227], [8.648, 3.014, 7.172], [5.318, 6.703, 3.951], [9.74, 5.798, 7.091], [4.446, 5.883, 6.658], [10.175, 0.594, 6.104], [3.961, 9.44, 0.272], [6.915, 4.466, 2.659], [0.13, 7.245, 4.517], [4.732, 9.64, 3.338], [9.95, 8.27, 1.783], [8.531, 1.7, 9.839], [1.399, 8.338, 10.128], [5.274, 1.875, 2.79], [6.18, 5.286, 10.252], [9.394, 3.141, 1.787]]}}, "run_times": ["a learned potential's quench at 7 K/ps in LAMMPS, 4 melts to a run, 4 runs (398 to 400 atoms): 3,252 to 4,182 s each on 4 vCPUs (AMD EPYC).", "a learned potential's quench of 6 small cells in LAMMPS (79 atoms): 290 s on 4 vCPUs (AMD EPYC).", "r²SCAN relaxation, 6 runs (79 atoms): 15 to 55 s each on 16 vCPUs (AMD EPYC, Intel Xeon).", "r²SCAN single point, 6 runs (79 atoms): 5 to 8 s each on 16 vCPUs (AMD EPYC).", "HSE06 single point, 6 runs (79 atoms): 11 to 18 s each on 16 vCPUs (AMD EPYC)."]}